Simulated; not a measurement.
{"film": "amorphous Ga–Zn oxide (Ga:Zn = 5:1)", "defect": "one added F", "series": "Added F atoms in amorphous Ga–Zn oxide (Ga:Zn = 5:1), from site to site", "method": "Plane-wave PAW DFT in our DFT code, at the one k-point (¼, ¼, ¼) and at the film's own fixed lattice. r²SCAN found the structures, with the middle of a smooth cutoff at 330 eV in the searches and then at 540 eV. HSE06, DD-PBE0 and HISS are single points at those structures, at 510 eV. DD-PBE0 has 1/ε∞ = 0.309 of exact exchange, by the film's calculated ε∞, and HISS is a double range-separated hybrid. An even number of electrons was relaxed without spin, and then tested for a lower magnetic state in r²SCAN, but not in the hybrids. \"HSE06, relaxed\" is no single point, but has each structure converged again in HSE06. At each charge DFT relaxed starting structures about the site. Where a first round of those gave a form of the wanted sort, with an even number of electrons, a learned potential proposed more. The lowest form of that sort was taken, which needn't be the lowest in the cell. Where hops were searched, it then settled, step by step, into any lower minimum that it reaches with its charge kept, either over less than 0.2 eV or, if that minimum is no hop away, by a way no higher than its lowest hop. The film wasn't annealed about it. Only the ion F⁻ was searched, between the film's atoms or in the place of an O that it pushes out. The first starts lay within about 3.5 Å of the chosen O, and were followed wherever they relaxed to. A hop moves the defect by over 1.5 Å, or changes which anions are bonded to each other. It keeps its charge all the way, and in r²SCAN has a barrier back of at least 0.15 eV. Ways on which the charge leaves for a band weren't aimed at, and don't count. A move of under 2.5 Å counts only if the ion both loses a metal and gains one. Changing places with an O was hardly searched. A hop may only cross the void that it's in, and leaving that can take several times as much, so the lowest doesn't show how mobile it is. A hop's barrier is r²SCAN's highest saddle over the start, with no zero-point energy or correction for images. Where it has several, those within 0.1 eV of that one were tested too, and some lower ones, as where its prefactor is large. Its rate adds the waiting time over any of them that lengthens the wait by a quarter or more in some method. An untested one may still be the slowest. A rate is along that one way, and counts no time in any minimum but the start. A hop's end may fall further. A single hop may be undone, so these aren't the activation energies of diffusion. Climbing-image nudged elastic bands (NEBs) ran towards the likeliest neighbouring minima. A saddle was sought at each hump, and any that converged was relaxed down both sides, until saddles, or NEBs with no hump, joined the two ends, or a few rounds had run. The lowest hops found are given, with each sort of end in turn. Rates are from harmonic transition-state theory with quantum modes and no thermal expansion, times Skodje and Truhlar's tunnelling factor for a parabolic barrier. A prefactor is one saddle's rate divided by exp(−barrier/kT), so it includes the zero-point energy, which the barrier leaves out. Every method's rate has r²SCAN's prefactor, in which any other mode within 15 cm⁻¹ of zero counts as 15. The modes are the whole cell's, at the lower cutoff. Structures and charges are r²SCAN's. A way that was still unjoined after a few rounds of NEBs was dropped, unless those put it under every joined hop, in which case more were run. In, Ga and Zn count as bonded to O, F or N within 2.65, 2.35 and 2.5 Å, and to Cl within 0.35 more. Two anions are bonded within 2.1 Å, or 2.3 with Cl. A metal's count of O leaves out an added O₂. Its bond to O is broken or made if it passes that length by 0.15 Å on both sides.", "film's_making": "The film is modelled by 8 cubic, periodic and stoichiometric cells of 174 atoms, with no surface and no hydrogen of their own. A learned potential cooled each from a melt, at 10 K/ps from 1,900 to 700 K, at no pressure. r²SCAN relaxed the cells to zero pressure, though a cube keeps a shear stress of about 1 GPa, and aged them: it put a vacancy (neutral, and +2) or a proton at each O, or a hydride beside each metal atom, relaxed, undid that and relaxed again, and kept any form that was over 0.04 eV lower with no O–O or metal–metal bond. A wider search can still find lower ones. A sputtered or ALD film isn't made so, and its structure may differ.", "known_errors": "At 14 sites of seven such defects in two compositions, r²SCAN's search was repeated with about twice the starts and paths. Two, of F and Cl in an O's place, found lower starts and hadn't ended. Of the others' 14 lowest barriers, eight stayed within 0.05 eV, and six fell, by 3 to 23%, so a lower hop is often missed. Converged again in cells four times as large, in r²SCAN at the lower cutoff, 13 barriers moved by 0.06 eV (root mean square; 4% of their mean), and one of them by about 20%. Another, which moves 26 atoms, didn't converge there. At the same structures, 94 r²SCAN barriers, none of them O₂'s, differed in VASP by 0.05 eV (root mean square; 4% of their mean), and the oxide ion's by 9%. Against the RPA at the same structures, 131 barriers of F, Cl, N₂ and the oxide ion differed by 8% in r²SCAN, 4% in HSE06, 5% in DD-PBE0 and 14% in HISS (root mean squares, over their mean of 1.3 eV). These defects' prefactors weren't tested, and nor was the harmonic approximation.", "lab_check": "We know of no measured barrier or rate that is surely this defect's, so these values are unchecked.", "cell": {"atoms": "Ga60 Zn12 O102", "side_Å": 12.78, "film's_density_g/cm³": 5.2}, "site": "cell 6, site 141, an O that was chosen at random, apart from its cell's others", "charges": [{"charge": "−1", "start": {"it_is": "a fluoride ion", "its_anions": [{"atom": "F", "its_metals_(and_how_many_O_each_has)": "Ga at 1.94 Å (4 O), Ga at 1.95 Å (4 O)", "Bader_charge_e": -0.78}]}, "search": "42 relaxations at neighbouring places, 25 NEBs and 34 saddles, some of which may be the same", "hops": [{"hop": "F moves to another place", "its_move_Å": 1.56, "its_metals": {"kept": "Ga", "lost": "Ga", "gained": "Ga"}, "saddles_on_the_way": 2, "film's_change": {"furthest_move": "F by 1.56 Å", "move_over_0.5_Å": "1 F and 1 O", "bonds_broken": "1 Ga–O", "bonds_made": "1 Ga–O"}, "saddle": {"its_unstable_mode_moves_most": "F", "its_anions": [{"atom": "F", "its_metals_(and_how_many_O_each_has)": "Ga at 1.90 Å (4 O), Ga at 2.20 Å (4 O)", "Bader_charge_e": -0.79}], "atoms_within_3.5_Å_of_the_moving_F_xyz": "F 0.00 0.00 0.00; Ga 0.45 0.67 1.72; Ga 0.75 1.83 -0.98; Ga 0.92 -1.97 -0.90; O 1.85 1.49 0.52; O -0.98 -1.78 -1.49; O 1.06 0.50 -2.26; O -0.91 -0.48 2.33; O -0.66 2.86 -0.27; O -3.03 -0.28 0.19; O 2.76 -1.31 -0.63; Ga 3.22 0.32 0.04; Zn -0.28 -0.81 -3.13; Ga -2.47 -1.16 1.78; O -0.48 2.22 2.39; O 1.05 -3.10 0.54; Ga -2.72 -1.50 -1.21; O 1.55 0.04 3.05", "imaginary_wavenumber_cm⁻¹": 119}, "end": {"it_is": "a fluoride ion", "its_anions": [{"atom": "F", "its_metals_(and_how_many_O_each_has)": "Ga at 1.88 Å (3 O), Ga at 2.16 Å (4 O)", "Bader_charge_e": -0.8}]}, "end_over_the_start_eV": {"r²SCAN": 0.01, "HSE06": 0.01, "DD-PBE0": 0.01, "HISS": 0.03, "HSE06, relaxed": 0.01}, "barrier_eV": {"r²SCAN": 0.18, "HSE06": 0.2, "DD-PBE0": 0.21, "HISS": 0.24, "HSE06, relaxed": 0.2}, "barrier's_range_across_methods": {"eV": 0.06, "percent_of_their_mean": 28}, "zero-point_change_eV": -0.02, "other_saddles_that_slow_it": [{"over_r²SCAN's_highest_eV": {"r²SCAN": -0.08, "HSE06": -0.08, "DD-PBE0": -0.08, "HISS": -0.07}, "imaginary_wavenumber_cm⁻¹": 76, "zero-point_change_eV": -0.03, "prefactor_THz": {"100 °C": 10.0, "250 °C": 9.4, "400 °C": 9.0}}], "rates": {"100 °C": {"prefactor_THz": 10.0, "log10_of_the_rate_per_second": {"r²SCAN": 10.6, "HSE06": 10.3, "DD-PBE0": 10.1, "HISS": 9.8, "HSE06, relaxed": 10.3}, "range_in_decades": 0.8}, "250 °C": {"prefactor_THz": 9.6, "log10_of_the_rate_per_second": {"r²SCAN": 11.2, "HSE06": 11.0, "DD-PBE0": 10.9, "HISS": 10.6, "HSE06, relaxed": 11.0}, "range_in_decades": 0.6}, "400 °C": {"prefactor_THz": 9.4, "log10_of_the_rate_per_second": {"r²SCAN": 11.5, "HSE06": 11.4, "DD-PBE0": 11.3, "HISS": 11.1, "HSE06, relaxed": 11.4}, "range_in_decades": 0.5}}, "notes": ["Its rates count the other saddle given too, while the barrier and the prefactor beside them are those of r²SCAN's highest alone. A height over it is from single points at both saddles, as the search left them, with spin tested only at a narrow gap. Relaxed HSE06 takes HSE06's."]}, {"hop": "F moves to another place", "its_move_Å": 1.94, "its_metals": {"kept": "Ga", "lost": "Ga", "gained": "Zn"}, "saddles_on_the_way": 1, "film's_change": {"furthest_move": "F by 1.94 Å", "move_over_0.5_Å": "1 F and 1 O", "bonds_broken": "1 Zn–O", "bonds_made": "1 Ga–O"}, "saddle": {"its_unstable_mode_moves_most": "F", "its_anions": [{"atom": "F", "its_metals_(and_how_many_O_each_has)": "Ga at 1.82 Å (4 O)", "Bader_charge_e": -0.79}], "atoms_within_3.5_Å_of_the_moving_F_xyz": "F 0.00 0.00 0.00; Ga 1.51 1.00 -0.10; O 0.38 2.36 0.77; O 0.10 -2.55 -0.35; O 2.25 -0.38 -1.24; Zn 0.78 -1.52 -2.04; O -2.19 -1.09 1.18; Ga -1.67 -2.24 -0.22; O -2.28 1.61 -0.41; O -0.90 -0.48 -2.70; O 2.55 0.37 1.38; Ga -2.96 0.56 0.87; Ga 1.44 -0.05 2.79; O -0.30 2.52 -2.00; Ga -0.99 3.12 -0.34; O 0.18 -1.34 3.01; Ga -1.51 1.28 -2.71", "imaginary_wavenumber_cm⁻¹": 61}, "end": {"it_is": "a fluoride ion", "its_anions": [{"atom": "F", "its_metals_(and_how_many_O_each_has)": "Ga at 1.82 Å (4 O), Zn at 2.17 Å (5 O)", "Bader_charge_e": -0.78}]}, "end_over_the_start_eV": {"r²SCAN": 0.24, "HSE06": 0.24, "DD-PBE0": 0.26, "HISS": 0.33, "HSE06, relaxed": 0.24}, "barrier_eV": {"r²SCAN": 0.41, "HSE06": 0.42, "DD-PBE0": 0.44, "HISS": 0.48, "HSE06, relaxed": 0.42}, "barrier's_range_across_methods": {"eV": 0.07, "percent_of_their_mean": 16}, "zero-point_change_eV": -0.04, "rates": {"100 °C": {"prefactor_THz": 31.0, "log10_of_the_rate_per_second": {"r²SCAN": 7.9, "HSE06": 7.8, "DD-PBE0": 7.6, "HISS": 7.0, "HSE06, relaxed": 7.8}, "range_in_decades": 0.9}, "250 °C": {"prefactor_THz": 28.0, "log10_of_the_rate_per_second": {"r²SCAN": 9.5, "HSE06": 9.4, "DD-PBE0": 9.2, "HISS": 8.8, "HSE06, relaxed": 9.4}, "range_in_decades": 0.7}, "400 °C": {"prefactor_THz": 26.0, "log10_of_the_rate_per_second": {"r²SCAN": 10.3, "HSE06": 10.3, "DD-PBE0": 10.1, "HISS": 9.8, "HSE06, relaxed": 10.3}, "range_in_decades": 0.5}}}], "barriers_of_the_other_hops_that_were_found,_in_r²SCAN_at_the_lower_cutoff_eV": [0.57, 0.97, 1.14, 1.23, 2.06, 2.13, 2.56, 2.57], "notes": ["It also shifts to and from a neighbouring place, over less than 0.2 eV and with too low a barrier back to count as a hop.", "While its hops were searched, it settled 0.06 eV under the first search's lowest form, in r²SCAN, and they start from there.", "r²SCAN's search also met a minimum 0.25 eV under the start, with the defect 3.8 Å away and 3 of the atoms moved by over 0.5 Å."]}], "note_on_the_runs": "A run of rough relaxations has up to four, with the time of all and the steps of the longest.", "run_times": ["rough r²SCAN relaxations of a search, in our DFT code, 12 runs (175 atoms): 146 to 1,417 s each on 4 vCPUs (AMD EPYC, Intel Xeon).", "rough r²SCAN bands, with their saddles and descents, in our DFT code, 25 runs (175 atoms): 248 to 7,262 s each on 4 vCPUs (AMD EPYC, Intel Xeon).", "r²SCAN saddle search and single point, in our DFT code, 2 runs (175 atoms): 361 to 593 s each on 8 vCPUs (Intel Xeon).", "single points in HSE06, DD-PBE0, HISS, with the search for lower states, in our DFT code, 4 runs (175 atoms): 40 to 55 s each on one H100.", "HSE06 saddle search and single point, in our DFT code, 2 runs (175 atoms): 27 to 33 s each on one H100.", "r²SCAN relaxation and single point, in our DFT code, 2 runs (175 atoms): 258 to 518 s each on 8 vCPUs (Intel Xeon).", "HSE06 relaxation and single point, in our DFT code, 2 runs (175 atoms): 21 to 22 s each on one H100.", "the whole cell's rough r²SCAN force constants, by finite differences, in our DFT code, 4 runs (175 atoms): 215 to 239 s each on one H100.", "single points in r²SCAN, HSE06, DD-PBE0, HISS, with the search for lower states, in our DFT code, 2 runs (175 atoms): 39 to 40 s each on one H100."]}